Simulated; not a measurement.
{"formula": "NaLuCr2O8", "space_group": "I-4m2", "property": "band gap", "method": {"name": "HSE06, without phonons or spin–orbit coupling, but for the values that name the coupling", "program": "dft", "known_error": "We have no test on chromates, and in our tests on 35 oxides of other early transition metals with wide gaps, HSE06 lay 1.0 eV above the measured edge of absorption on average."}, "notes": ["The chromate ion also absorbs light below this gap, by an excitation within the ion, so the gap is no edge of absorption."], "values": {"band_gap_eV": 3.45, "gap_type": "direct", "valence_top_at": "Γ", "conduction_bottom_at": "Γ", "least_direct_gap_eV": 3.45, "band_gap_with_spin_orbit_eV": 3.45}, "structure": {"cell": {"a": 7.074, "c": 6.111}, "sites": [["Na", "2a", 0, 0, 0], ["Lu", "2c", 0, 0.5, 0.25], ["Cr", "2b", 0, 0, 0.5], ["Cr", "2d", 0, 0.5, 0.75], ["O", "8i", 0.1888, 0, 0.6557], ["O", "8i", 0.3209, 0, 0.0799]], "relaxed_in": "r²SCAN", "starting_structure": "a guess, made by putting other elements into another crystal's structure, and relaxing or resizing it with learned potentials"}, "ground_state": {"method": "r²SCAN", "program": "dft", "energy_above_hull_meV_per_atom": 0, "band_gap_eV": 2.39, "magnetic_order": "none"}, "notes_on_the_results": {"notes": ["Spin–orbit coupling doesn't change the gap in r²SCAN on this structure, and so is taken not to change HSE06's."]}, "run_times": {"this_property": ["HSE06 single point (12 atoms, 4×4×4 k-mesh): 23 s on 16 vCPUs (Intel Xeon).", "r²SCAN+SOC single point with band energies (12 atoms, 4×4×4 k-mesh, with a search for the band edges over many further k-points): 19 s on 16 vCPUs (Intel Xeon).", "Together these used 11 vCPU-minutes.", "Of these, the runs added for a study of the band edges with spin–orbit coupling (methods run: r²SCAN+SOC) used 5.1 vCPU-minutes.", "A calculation may also rest on runs that weren't added for it."]}}